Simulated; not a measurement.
{"formula": "LiSr6Ru2O12", "space_group": "C2/m", "property": "orbital make-up of the electronic states", "method": {"name": "r²SCAN, with Löwdin's projections of the states", "program": "our DFT code", "known_error": "In our tests on 61 crystals, our DFT code and VASP agreed within 0.05 eV on a centre and 1 point on a share nine times in ten, but another choice of orbitals often changes a share by 10 to 60% of itself, and typically moves a centre by 0.1 eV, or by 0.3 for an early metal's d and 0.7 for a metal's p."}, "notes": ["Our DFT code projects the states on free atoms' orbitals, made orthogonal by Löwdin's method, and our own script averages over energy, so counts and shares are approximate.", "A shell's centre is the mean energy of the middle 80% of its filled states, over all its element's atoms, and its marks are the means around their 10% and 90% points. Its count includes its share of the bonds, so a formally empty shell has one too.", "What a shell has below the lowest energy that is counted, as in the 2s bands of N, O and F, is left out, so its count can be short.", "Energies are from the Fermi level, and states are counted down to −12 eV. A shell may have gaps between its marks, so its centre is a mean and needn't be a level. Weight in a distant band can pull a mark far out, and the centre too.", "Densities of states are of both spins, and are converged to about 5%, except beside narrow peaks and in dips. Those at the Fermi level are averaged over about 0.1 eV, so beside a steep edge they take in its tail.", "The rest of the states lies in shells that aren't named, such as most elements' outer s, or in no orbital, as between the atoms. Most metals' empty p shells aren't projected on, so their neighbours' counts and shares take in part of that weight.", "The empty d shell of Sr is projected on for the shares, and not for the counts.", "The d shell of Sr is wide enough to take in part of the neighbours' states, so its weight at the Fermi level can be too high.", "The remaining notes are on the crystal's structure and ground state.", "Without a U, r²SCAN can turn an insulating oxide or halide with moments into a metal.", "r²SCAN can give a metal moments that are too large, or that the real one lacks, and can choose the wrong order."], "caution": "The crystal's structure or ground state is in some doubt; see the notes after the results.", "values": {"filled_shells": {"Ru 4d": {"electrons_per_atom": 5.5, "centre_eV": -4.56, "lower_mark_eV": -6.6, "upper_mark_eV": -0.4}, "O 2p": {"electrons_per_atom": 5.1, "centre_eV": -2.34, "lower_mark_eV": -5.3, "upper_mark_eV": -0.5}}, "states_at_the_fermi_level_per_eV_per_atom": 0.3, "mean_states_per_eV_per_atom_in_ranges_from_the_fermi_level": {"−1.5 to 0 eV": 0.75, "−0.3 to 0 eV": 0.69, "0 to 0.3 eV": 0.16, "0 to 1.5 eV": 0.2}, "shares_at_the_fermi_level_percent": {"O 2p": 70, "Ru 4d": 24, "Sr 4d": 4, "the rest": 3}, "states_at_the_fermi_level_per_eV_per_atom_of_its_element": {"Sr 4d": 0.037, "Ru 4d": 0.75, "O 2p": 0.37}}, "structure": {"cell": {"a": 16.307, "b": 5.451, "c": 6.974, "beta": 112.91}, "sites": [["Li", "2a", 0, 0, 0], ["Sr", "4i", 0.1105, 0, 0.7151], ["Sr", "4i", 0.2057, 0, 0.2938], ["Sr", "4i", 0.4512, 0, 0.7083], ["Ru", "4i", 0.336, 0, 0.9992], ["O", "4e", 0.25, 0.25, 0], ["O", "4i", 0.0598, 0, 0.3495], ["O", "4i", 0.2828, 0, 0.6859], ["O", "4i", 0.3864, 0, 0.3095], ["O", "8j", 0.0855, 0.2566, 0.0026]], "relaxed_in": "r²SCAN", "starting_structure": "a guess, made by putting other elements into another crystal's structure, and relaxing or resizing it with learned potentials"}, "ground_state": {"method": "r²SCAN", "program": "our DFT code", "energy_above_hull_meV_per_atom": 18, "magnetic_order": "antiferromagnetic"}, "notes_on_the_results": {"notes": ["Within 1.5 eV of the Fermi level the density of states, per eV and atom and averaged over about 0.1 eV, is highest (1.09) at −0.65 eV. It stays above half of that from −0.97 to −0.08 eV. Unaveraged, it is under 0.002, as in a gap or a very light band, from about +0.28 to +1.08 eV.", "The remaining notes are on the crystal's structure and ground state.", "The ground state's Fermi level lies about 0.3 eV below a gap of about 0.8 eV, with 2 holes between them for every 42 atoms.", "The ground state leaves out spin–orbit coupling, which is strong on Ru, and can change or remove the moments, and with them the order and any gap."]}, "run_times": {"this_property": ["Our DFT code, r²SCAN single point with density of states, 2 runs (42 atoms, 105 k-points, 600-point k-mesh for the density of states, spin-polarised): 6.1 to 6.7 min each on 16 vCPUs (Intel Xeon).", "Of these, the runs added for the analysis of the shells (methods run: r²SCAN) used 1.8 vCPU-hours.", "Of these, the runs added for the analysis of the Fermi level (methods run: r²SCAN) used 98 vCPU-minutes.", "A calculation may also rest on runs that weren't added for it."]}}